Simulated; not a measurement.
{"property": "local vibrational modes of a defect", "host": "silicon", "formula": "Si", "defect": "C on a site of Si paired with an interstitial N", "symbol": "C_Si–N_i", "charge": "+1", "space_group_of_the_host": "Fd-3m", "series": ["Local modes of an interstitial N paired with another defect, in silicon", "Local modes of C_Si–N_i in silicon, by charge", "Local modes of C_Si–N_i(+1) across hosts"], "method": "Every value is calculated by DFT, and not measured, in the plane-wave PAW program VASP 6.6.1, and is in the meta-GGA r²SCAN unless it's under another method's name. The cell has 216 sites, on the lattice of r²SCAN in our DFT code, with one mean-value k-point, a cutoff of 500 eV and the PAW files C_GW_new, N_GW_new and Si. Its charge has a uniform background, and its forces no correction for that. Each run began with a rough one in PBEsol, from neutral atoms, whose mismatch in charge can set off a BRMIX warning there. The form and spin that it starts from were the lowest at this charge in HSE06, in a search of many sites, shapes and spins in our DFT code, on an earlier build, in which this charge is stable for some Fermi levels. That leaves out states whose carrier spreads into the host's bands. Such a search misses a lower form in about 4% of cases. r²SCAN relaxed that start, and moved each light atom (N#2 and C#1) by ±0.02 Å along three axes. The other force constants began as the perfect supercell's in r²SCAN, with guessed springs for new bonds. Those that a local mode needs were then calculated, by further moves along it, until at least 95% of it lay along calculated moves. That analysis is by our own code. To compare methods, r²SCAN, the screened hybrid HSE06 and the GGAs PBEsol and RPBE were each set to relax the defect in a cell of 64 sites with one k-point, and to move it there along the highest of those modes, up to three (only the highest of a degenerate set), allowing for a small change in their shape. All keep that one lattice. Each method's own would change its values. There is no dispersion term, spin–orbit coupling, temperature or zero-point expansion of the lattice.", "lab_check": "For modes of heavier atoms, r²SCAN passed a check against 45 measured lines in semiconductors, with none in an oxide. It found no mode for one. Its harmonic values of the rest were 2.0% off on average and 9% at worst, and its changes between defects in one host were 8% off, with the right sign in 269 of the 270 that were over 3%. HSE06 was about 2% off, and PBEsol and RPBE 3 to 4% too low. Over both H and heavier atoms, 45 isotope shifts were 4.6% off. Most of the measured lines were read in abstracts, reviews and tables, and no mode in a gap of the host's bands was among them.", "known_error": "In four defects in silicon, a 2×2×2 k-mesh changed the local modes in this cell by at most 1.3%. But it changed the two of H beside Pt by 6% and 25%, and H beside Ag didn't converge on it, so a defect with a deep level and a soft bond can be much further off. Harder PAW files at 950 eV changed 115 defects' modes by 0.5% on average and 7% at most. Moving every atom changed three defects' by at most 0.2%. A mode near a band's edge can count as local in one cell and not in another, and one can be missed if it's weakly localised, above all in a gap, or if it lies mostly on a displaced neighbour. Under 1,000 cm⁻¹ HSE06's values, which come from its forces, are now and then rough. ", "definitions": "A local mode here lies outside the perfect crystal's phonon bands (over 1% above their top, or in a gap and 2.5% clear of them), and has at least 30% of its kinetic energy on the light atoms and their neighbours. The defect's other atoms may have modes of their own, which are given apart, and only where they were calculated and lie over 2% above the bands. The point group is that of the atoms within about 3 Å of the defect, to 0.05 Å. Modes that it makes degenerate are given as one, at their mean, since the cell's shape and its k-points can split them, and can lower the point group too. Wavenumbers are harmonic unless they're called anharmonic, and are for each element's commonest isotope. Whether a mode shows in infrared absorption or Raman scattering isn't calculated. A light atom's force constants and own wavenumbers are with every other atom held, along its three principal axes, and aren't lines of a spectrum. Its quartiles are those of the wavenumbers among which its kinetic energy along that axis is shared once all atoms move. Inside the host's bands these are rough, since they rest mostly on the perfect crystal's force constants, and are no sharp lines. A small v is a vacancy.", "structure_in_r²SCAN": {"shape": "One C lies on a 4-fold site of Si, with 4 Si at 1.86 to 2.05 Å. One N lies 0.95 Å from a 4-fold site of Si, with 3 Si at 1.69 to 1.80 Å. Those two atoms are 3.07 Å apart.", "point_group": "Cs", "atoms_Å": {"C#1": "0.000 0.000 0.000", "N#2": "-2.473 -1.288 1.289", "Si#3": "-0.784 -1.194 1.198", "Si#4": "-3.105 -2.595 0.222", "Si#5": "-3.103 -0.220 2.598", "Si#6": "1.114 -1.217 -1.171", "Si#7": "1.114 1.171 1.217", "Si#8": "-1.315 1.109 -1.110"}, "largest_force_left_eV/Å": 0.006}, "electrons_in_r²SCAN": {"net_spin_μB": 0, "least_gap_within_one_spin_at_the_k_point_eV": 0.61, "energies_of_other_net_spins_above_it_unrelaxed_with_64_sites_and_one_k_point_eV": {"2 μB": 0.82}}, "top_of_the_host's_phonon_bands_in_r²SCAN": "519 cm⁻¹, from the force constants of a perfect cell of 216 sites.", "local_modes": [{"r²SCAN_wavenumber_cm⁻¹": 894, "degeneracy": 1, "lies": "72% above the host's phonon bands", "motion": "It mainly stretches Si#3–N#2.", "shares_of_its_kinetic_energy": {"N#2": 0.68, "Si#3": 0.3}, "moves_for_a_longest_of_1": {"C#1": "-0.05 -0.12 0.12", "N#2": "-1.00 -0.06 0.06", "Si#3": "0.46 0.06 -0.06"}, "changes_of_bonds_with_those_moves": {"N#2–Si#3": 1.46, "N#2–Si#4": -0.38, "N#2–Si#5": -0.37, "C#1–Si#3": -0.44}, "direction_of_N#2's_move": "5° from a ⟨100⟩ direction", "isotopes_in_r²SCAN": [{"change": "¹⁵N in place of ¹⁴N at N#2", "wavenumber_cm⁻¹": 873, "shift_cm⁻¹": -20.3}, {"change": "³⁰Si in place of ²⁸Si at Si#3", "wavenumber_cm⁻¹": 885, "shift_cm⁻¹": -8.8}], "by_method_with_64_sites_and_one_k_point_cm⁻¹": {"r²SCAN": 889, "HSE06": 904, "PBEsol": 854, "RPBE": 856}, "methods'_range_as_%_of_their_mean": 5.7}, {"r²SCAN_wavenumber_cm⁻¹": 756, "degeneracy": 1, "lies": "46% above the host's phonon bands", "shares_of_its_kinetic_energy": {"N#2": 0.78, "Si#4": 0.1, "Si#5": 0.1}, "moves_for_a_longest_of_1": {"C#1": "0.00 -0.04 -0.04", "N#2": "0.00 -0.71 -0.71", "Si#4": "0.09 0.18 0.15", "Si#5": "-0.09 0.15 0.18"}, "changes_of_bonds_with_those_moves": {"N#2–Si#4": -1.19, "N#2–Si#5": 1.19}, "direction_of_N#2's_move": "0° from a ⟨110⟩ direction", "isotopes_in_r²SCAN": [{"change": "¹⁵N in place of ¹⁴N at N#2", "wavenumber_cm⁻¹": 736, "shift_cm⁻¹": -19.9}], "by_method_with_64_sites_and_one_k_point_cm⁻¹": {"r²SCAN": 756, "HSE06": 763, "PBEsol": 765, "RPBE": 747}, "methods'_range_as_%_of_their_mean": 2.4}, {"r²SCAN_wavenumber_cm⁻¹": 728, "degeneracy": 1, "lies": "40% above the host's phonon bands", "motion": "It mainly stretches Si#3–C#1.", "shares_of_its_kinetic_energy": {"C#1": 0.75, "Si#3": 0.17, "N#2": 0.05}, "moves_for_a_longest_of_1": {"C#1": "0.35 0.66 -0.66", "N#2": "-0.23 -0.01 0.01", "Si#3": "-0.04 -0.22 0.22", "Si#6": "-0.01 -0.04 0.04", "Si#7": "-0.01 -0.04 0.04", "Si#8": "-0.01 -0.04 0.04"}, "changes_of_bonds_with_those_moves": {"N#2–Si#3": 0.17, "N#2–Si#4": -0.11, "N#2–Si#5": -0.11, "C#1–Si#3": 1.3, "C#1–Si#6": -0.19, "C#1–Si#7": -0.18, "C#1–Si#8": -0.53}, "direction_of_C#1's_move": "15° from a ⟨111⟩ direction", "isotopes_in_r²SCAN": [{"change": "¹⁵N in place of ¹⁴N at N#2", "wavenumber_cm⁻¹": 727, "shift_cm⁻¹": -1.3}, {"change": "¹³C in place of ¹²C at C#1", "wavenumber_cm⁻¹": 707, "shift_cm⁻¹": -21.3}, {"change": "³⁰Si in place of ²⁸Si at Si#3", "wavenumber_cm⁻¹": 724, "shift_cm⁻¹": -4.2}], "by_method_with_64_sites_and_one_k_point_cm⁻¹": {"r²SCAN": 714, "HSE06": 731, "PBEsol": 695, "RPBE": 698}, "methods'_range_as_%_of_their_mean": 5.1}, {"r²SCAN_wavenumber_cm⁻¹": 581, "degeneracy": 1, "lies": "12% above the host's phonon bands", "shares_of_its_kinetic_energy": {"C#1": 0.72, "Si#3": 0.06, "Si#6": 0.04, "Si#7": 0.04, "Si#8": 0.04, "N#2": 0.02}, "moves_for_a_longest_of_1": {"C#1": "0.95 -0.22 0.21", "N#2": "-0.08 -0.10 0.11", "Si#3": "-0.15 0.09 -0.09", "Si#4": "0.05 0.07 0.04", "Si#5": "0.05 -0.04 -0.07", "Si#6": "-0.15 0.06 0.02", "Si#7": "-0.15 -0.01 -0.06", "Si#8": "-0.14 0.04 -0.03"}, "changes_of_bonds_with_those_moves": {"N#2–Si#4": -0.13, "N#2–Si#5": -0.13, "C#1–Si#6": -0.67, "C#1–Si#7": -0.64, "C#1–Si#8": 0.97}, "direction_of_C#1's_move": "18° from a ⟨100⟩ direction", "isotopes_in_r²SCAN": [{"change": "¹⁵N in place of ¹⁴N at N#2", "wavenumber_cm⁻¹": 580, "shift_cm⁻¹": -0.5}, {"change": "¹³C in place of ¹²C at C#1", "wavenumber_cm⁻¹": 565, "shift_cm⁻¹": -16.0}]}, {"r²SCAN_wavenumber_cm⁻¹": 556, "degeneracy": 1, "lies": "7% above the host's phonon bands", "shares_of_its_kinetic_energy": {"C#1": 0.72, "Si#7": 0.09, "Si#6": 0.08, "Si#8": 0.04}, "moves_for_a_longest_of_1": {"C#1": "-0.01 -0.71 -0.71", "Si#6": "-0.08 0.09 0.18", "Si#7": "0.08 0.19 0.09", "Si#8": "0.00 0.11 0.10"}, "changes_of_bonds_with_those_moves": {"C#1–Si#6": -1.03, "C#1–Si#7": 1.05}, "direction_of_C#1's_move": "1° from a ⟨110⟩ direction", "isotopes_in_r²SCAN": [{"change": "¹³C in place of ¹²C at C#1", "wavenumber_cm⁻¹": 540, "shift_cm⁻¹": -15.4}]}], "light_atoms_in_r²SCAN": [{"atom": "N#2", "neighbours_Å": {"Si#3": 1.694, "Si#4": 1.802, "Si#5": 1.803}, "principal_axes": [{"axis": "-1.00 -0.07 0.07", "force_constant_eV/Å²": 30.5, "own_wavenumber_cm⁻¹": 770, "quartiles_cm⁻¹": [480, 890, 890]}, {"axis": "0.00 0.71 0.71", "force_constant_eV/Å²": 23.7, "own_wavenumber_cm⁻¹": 678, "quartiles_cm⁻¹": [760, 760, 760]}, {"axis": "-0.10 0.70 -0.70", "force_constant_eV/Å²": 4.23, "own_wavenumber_cm⁻¹": 287, "quartiles_cm⁻¹": [210, 270, 310]}]}, {"atom": "C#1", "neighbours_Å": {"Si#3": 1.864, "Si#6": 2.023, "Si#7": 2.024, "Si#8": 2.047}, "principal_axes": [{"axis": "-0.40 -0.65 0.65", "force_constant_eV/Å²": 19.2, "own_wavenumber_cm⁻¹": 660, "quartiles_cm⁻¹": [730, 730, 730]}, {"axis": "-0.92 0.29 -0.27", "force_constant_eV/Å²": 12.4, "own_wavenumber_cm⁻¹": 529, "quartiles_cm⁻¹": [500, 580, 580]}, {"axis": "0.01 0.71 0.71", "force_constant_eV/Å²": 11.3, "own_wavenumber_cm⁻¹": 505, "quartiles_cm⁻¹": [480, 560, 560]}]}], "bonds_by_method_with_64_sites_and_one_k_point_Å": {"N#2–Si#3": {"r²SCAN": 1.695, "HSE06": 1.691, "PBEsol": 1.711, "RPBE": 1.711}, "C#1–Si#3": {"r²SCAN": 1.867, "HSE06": 1.866, "PBEsol": 1.878, "RPBE": 1.88}}, "host_crystal": {"primitive_cell_Å": ["0.0000 2.7221 -2.7221", "-2.7221 -2.7221 0.0000", "0.0000 2.7221 2.7221"], "supercell_matrices": {"216 sites": [[-3, -6, -3], [-3, 0, 3], [-3, 0, -3]], "64 sites": [[-2, -4, -2], [-2, 0, 2], [-2, 0, -2]]}}, "run_times": ["r²SCAN relaxation, force constants and local modes, in VASP, in the main cell (217 atoms): 4,825 s on 32 vCPUs (Intel Xeon).", "r²SCAN relaxation and displacements, in VASP, in the small cell (65 atoms): 438 s on 16 vCPUs (Intel Xeon).", "HSE06 relaxation and displacements, in VASP, in the small cell (65 atoms): 1,132 s on 16 vCPUs (AMD EPYC).", "PBEsol relaxation and displacements, in VASP, in the small cell (65 atoms): 143 s on 16 vCPUs (Intel Xeon).", "RPBE relaxation and displacements, in VASP, in the small cell (65 atoms): 104 s on 16 vCPUs (Intel Xeon).", "r²SCAN single point at another spin, in VASP, in the small cell (65 atoms): 54 s on 16 vCPUs (Intel Xeon)."]}